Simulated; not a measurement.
{"material": "Cc Ga₂Se₃(010) on P4₂/mnm MgF₂(100)", "family": "junctions of semiconductors and insulators", "design": {"substrate": "MgF2", "film": "Ga2Se3", "fit": 1}, "method": "One abrupt interface between two stoichiometric slabs in vacuum, at 0 K, with the film strained to the substrate. Indices are on the axes of each space group's standard setting. Each crystal was relaxed beforehand in r²SCAN+rVV10 in VASP. The learned potential PET-MAD ranked its faces and endings, and with D3 chose the arrangement, and but for magnetic metals and some other magnets set the film's thinning and inner displacements and each slab's far face, which DFT holds as they are. r²SCAN+rVV10 in our DFT code (PAW, 480 eV, dipole correction) relaxed up to 6 Å on each side of the interface, and the same atoms of each slab alone, for up to three pairs of endings. The values are those of the pair with the highest work of separation less the cost of its two cuts, which is the potential's less what the bare slabs gain in DFT. Band edges are those of the unstrained bulk crystals in HSE06, plus any spin–orbit shift from r²SCAN in VASP, lined up by the atoms' potentials in each slab's middle, and followed to the interface along any field there.", "check_against_measurements": {"summary": "The valence offsets were compared with published measurements on 103 pairs, whatever face was measured, and the conduction offsets on 40, many of them derived from measured gaps. They were 0.91 and 0.93 eV off (root mean square). Half of the valence offsets were within 0.38 eV, but 19 missed by over 1 eV, and the worst by 3.9 eV. Sorted afterwards, those with a face that is said to be made neutral by a partly filled plane, or with a warning of a field, did no better than predicting no change, and those with a gap of over 6 eV were about 1.2 eV off. The work and the dipole are unchecked. About a fifth of the library was added after this comparison: most of its magnets, ordered alloys and semimetals, every crystal of over 24 atoms, and those with Pr, Nd or a noble gas.", "properties": {"valence offset": {"bar": "missed, with a mean error in a change of 0.92 eV, against a bar of 0.35 and 1.76 for predicting no change", "least_change_taken_as_resolved": "0.95 eV"}, "conduction offset": {"bar": "missed, with a mean error in a change of 0.70 eV, against a bar of 0.35 and 1.42 for predicting no change", "least_change_taken_as_resolved": "0.95 eV"}}}, "known_limit": "Our DFT code often warns that a k-mesh, which is shifted off Γ, lacks the crystal's symmetry. For 107 bulk crystals with that warning, the HSE06 gaps were within 0.1 eV of VASP's. Its effect on the slabs is untested.", "warnings": ["Nothing tests how far the two crystals would react in time, or whether this interface could be grown. Other faces, endings or oxygen contents can give very different values."], "substrate": {"formula": "MgF2", "space_group": "P4_2/mnm", "lattice_lengths_A": [4.586, 4.586, 3.027], "face": "(100)", "cells_in_the_ending": 1, "outer_planes_before_relaxing": "F, Mg at 0.9 Å, F at 1.8 Å, F at 2.3 Å", "on_the_relaxed_bare_face": "each element's outermost atom lies at a depth of 0.0 Å for F and 1.0 Å for Mg", "hse06_gap_eV": 9.63, "r2scan_rvv10_gap_without_spin_orbit_coupling_eV": 8.14, "spin_orbit_coupling_included": false, "bare_ionisation_energy_eV": 11.61, "bare_electron_affinity_eV": 1.98}, "film": {"formula": "Ga2Se3", "space_group": "Cc", "lattice_lengths_A": [6.68, 11.665, 6.658], "face": "(010)", "cells_in_the_ending": 1, "outer_planes_before_relaxing": "GaSe₂, Ga₂Se₂ at 2.0 Å", "on_the_relaxed_bare_face": "each element's outermost atom lies at a depth of 0.0 Å for Se and 0.6 Å for Ga", "note": "The lattice lengths are the unstrained crystal's, and the bare levels the strained film's.", "hse06_gap_eV": 2.06, "r2scan_rvv10_gap_without_spin_orbit_coupling_eV": 1.6, "spin_orbit_coupling_included": true, "bare_ionisation_energy_eV": 5.78, "bare_electron_affinity_eV": 3.72}, "fit": "2 cells of Ga₂Se₃(010) on 6 of MgF₂(100), with [101] along [01-2], in 83.3 Å² and 224 atoms; the film is strained by +3.1% and −4.1% in the plane and +0.1% along its normal", "values": {"valence_offset_eV": 5.87, "conduction_offset_eV": -1.7, "work_of_separation_J_per_m2": 0.18, "shortest_distance_across_A": 2.2, "interface_dipole_eV": 0.03, "alignment": "straddling (type I), with the lower conduction edge in Ga₂Se₃ and the higher valence edge in Ga₂Se₃"}, "standard_errors": {}, "definitions": {"valence_offset_eV": "The film's valence edge less the substrate's.", "conduction_offset_eV": "The film's conduction edge less the substrate's.", "work_of_separation_J_per_m2": "The energy to part the interface into two relaxed slabs, with the film still strained.", "shortest_distance_across_A": "The shortest distance between an atom of the substrate and one of the film.", "interface_dipole_eV": "How far joining raises the film's levels against the substrate's, from where a common vacuum level puts them."}, "search": ["the learned potential PET-MAD, with D3's dispersion, relaxed 32 placings, and has a work of separation of 0.18 J/m² for this one", "MgF₂ ends, before relaxing and in one cell of its face, in F, Mg at 0.9 Å, F at 1.8 Å, F at 2.3 Å", "Ga₂Se₃ ends, before relaxing and in one cell of its face, in GaSe₂, Ga₂Se₂ at 2.0 Å"], "other_endings": [], "bonding": "shortest distance across 2.20 Å (Ga–F, the film's atom first); contacts within 1.17 times their covalent radii and 0.7 Å of both atoms' shortest: none", "structure": {"cell_A": [[6.053, 4.586, 0.0], [-6.053, 9.173, 0.0], [0.0, 0.0, 56.0]], "symbols": "F Mg F F Mg F F Mg F F Mg F F Mg F F Mg F F Mg F F Mg F F Mg F F Mg F F Mg F F Mg F F Mg F F Mg F F Mg F F Mg F F Mg F F Mg F F Mg F F Mg F F Mg F F Mg F F Mg F F Mg F F Mg F F Mg F F Mg F F Mg F F Mg F F Mg F F Mg F F Mg F F Mg F F Mg F F Mg F F Mg F F Mg F F Mg F F Mg F F Mg F F Mg F F Mg F F Mg F F Mg F F Mg F F Mg F F Mg F F Mg F Se Se Ga Se Ga Ga Se Ga Se Se Se Se Ga Se Ga Ga Se Ga Se Se Se Se Ga Se Ga Ga Se Ga Se Se Se Se Ga Se Ga Ga Se Ga Se Se Se Se Ga Se Ga Ga Se Ga Se Se Se Se Ga Se Ga Ga Se Ga Se Se Se Se Ga Se Ga Ga Se Ga Se Se Se Se Ga Se Ga Ga Se Ga Se Se", "substrate_atoms": 144, "positions_from_the_learned_potential_A": [[-3.03, 6.22, 7.02], [-1.51, 6.82, 8.01], [-3.03, 7.89, 8.85], [-1.51, 5.54, 9.47], [-3.03, 4.59, 10.34], [-1.51, 8.25, 11.23], [-3.03, 5.96, 11.75], [-1.51, 6.88, 12.65], [-3.03, 7.78, 13.56], [-1.51, 5.49, 14.04], [-3.03, 4.59, 14.95], [-1.51, 8.27, 15.85], [-3.03, 5.97, 16.34], [-1.51, 6.88, 17.24], [-3.03, 7.78, 18.15], [-1.51, 5.49, 18.63], [-3.03, 4.59, 19.53], [-1.52, 8.25, 20.43], [-3.04, 5.95, 20.96], [-1.52, 6.89, 21.82], [-3.05, 7.83, 22.69], [-1.51, 5.57, 23.25], [3.03, 9.15, 24.16], [-1.53, 8.22, 24.96], [-3.03, 10.81, 7.02], [-1.51, 11.41, 8.01], [3.03, 3.31, 8.85], [-1.51, 10.13, 9.47], [-3.03, 9.18, 10.34], [4.54, 3.66, 11.23], [-3.03, 10.55, 11.75], [-1.51, 11.47, 12.65], [3.03, 3.2, 13.56], [-1.51, 10.08, 14.04], [-3.03, 9.17, 14.95], [4.54, 3.68, 15.85], [-3.03, 10.56, 16.34], [-1.51, 11.47, 17.24], [3.03, 3.2, 18.15], [-1.51, 10.08, 18.63], [-3.03, 9.17, 19.53], [4.55, 3.67, 20.45], [-3.01, 10.54, 20.98], [-1.5, 11.46, 21.87], [3.08, 3.27, 22.74], [-1.51, 10.22, 23.45], [-3.03, 9.08, 24.17], [4.65, 4.15, 25.39], [-0.0, 1.64, 7.02], [1.51, 2.24, 8.01], [-0.0, 3.31, 8.85], [-4.54, 10.13, 9.47], [-0.0, 0.0, 10.34], [1.51, 3.66, 11.23], [0.0, 1.37, 11.75], [1.51, 2.29, 12.65], [-0.0, 3.2, 13.56], [-4.54, 10.08, 14.04], [0.0, 0.0, 14.95], [1.51, 3.68, 15.85], [0.0, 1.39, 16.34], [1.51, 2.29, 17.24], [-0.0, 3.2, 18.15], [-4.54, 10.08, 18.63], [0.0, 0.0, 19.53], [1.52, 3.67, 20.44], [0.0, 1.35, 20.97], [1.53, 2.32, 21.83], [-0.03, 3.23, 22.69], [-4.49, 10.18, 23.27], [0.05, 0.07, 24.13], [1.5, 3.63, 24.88], [-0.0, 6.22, 7.02], [1.51, 6.82, 8.01], [-0.0, 7.89, 8.85], [1.51, 5.54, 9.47], [-0.0, 4.59, 10.34], [1.51, 8.25, 11.23], [0.0, 5.96, 11.75], [1.51, 6.88, 12.65], [0.0, 7.78, 13.56], [1.51, 5.49, 14.04], [-0.0, 4.59, 14.95], [1.51, 8.27, 15.85], [0.0, 5.97, 16.34], [1.51, 6.88, 17.24], [0.0, 7.78, 18.15], [1.51, 5.49, 18.63], [-0.0, 4.59, 19.53], [1.52, 8.25, 20.44], [0.01, 5.94, 20.97], [1.51, 6.89, 21.85], [-0.0, 7.86, 22.67], [1.5, 5.64, 23.41], [-0.02, 4.52, 24.12], [1.54, 8.36, 25.06], [-0.0, 10.81, 7.02], [1.51, 11.41, 8.01], [-0.0, 12.48, 8.85], [1.51, 10.13, 9.47], [-0.0, 9.18, 10.34], [-4.54, 8.25, 11.23], [0.0, 10.55, 11.75], [-4.54, 6.88, 12.65], [0.0, 12.37, 13.56], [1.51, 10.08, 14.04], [-0.0, 9.17, 14.95], [-4.54, 8.27, 15.85], [0.0, 10.56, 16.34], [-4.54, 6.88, 17.24], [0.0, 12.37, 18.15], [1.51, 10.08, 18.63], [-0.0, 9.17, 19.53], [-4.55, 8.25, 20.45], [-0.01, 10.52, 21.0], [1.5, 11.46, 21.85], [-0.01, 12.43, 22.79], [1.5, 10.21, 23.39], [0.0, 9.05, 24.19], [-4.57, 8.69, 25.22], [3.03, 6.22, 7.02], [4.54, 6.82, 8.01], [3.03, 7.89, 8.85], [4.54, 5.54, 9.47], [3.03, 4.59, 10.34], [-1.51, 3.66, 11.23], [3.03, 5.96, 11.75], [-1.51, 2.29, 12.65], [3.03, 7.78, 13.56], [4.54, 5.49, 14.04], [3.03, 4.59, 14.95], [-1.51, 3.68, 15.85], [3.03, 5.97, 16.34], [-1.51, 2.29, 17.24], [3.03, 7.78, 18.15], [4.54, 5.49, 18.63], [3.03, 4.59, 19.53], [-1.52, 3.66, 20.43], [3.02, 5.93, 20.98], [4.53, 6.87, 21.82], [3.05, 7.83, 22.73], [4.52, 5.59, 23.37], [3.0, 4.56, 24.2], [-1.51, 4.13, 25.23], [-0.45, 5.62, 48.98], [2.89, 7.9, 48.85], [-4.31, 8.23, 48.37], [-0.37, 2.16, 47.0], [2.02, 2.11, 46.94], [-0.97, 6.62, 46.88], [-3.39, 6.75, 46.71], [-0.94, 3.46, 44.99], [-0.16, 5.66, 44.89], [2.7, 7.81, 44.9], [-0.34, 2.08, 43.05], [-3.16, 6.8, 43.05], [2.07, 2.32, 42.98], [-0.37, 5.64, 41.16], [2.04, 5.54, 41.12], [-0.98, 3.25, 40.99], [2.66, 7.93, 40.95], [5.1, 4.61, 39.13], [-0.13, 2.22, 39.07], [-3.36, 6.66, 39.07], [-0.34, 5.52, 37.21], [2.9, 7.95, 37.21], [-3.98, 8.05, 37.15], [-0.37, 2.2, 35.32], [2.04, 2.1, 35.28], [-0.98, 6.69, 35.16], [-3.39, 6.78, 35.12], [-0.95, 3.47, 33.3], [-0.13, 5.66, 33.23], [2.69, 7.81, 33.23], [-0.34, 2.06, 31.38], [-3.27, 6.87, 31.37], [2.07, 2.29, 31.28], [-0.37, 5.55, 29.67], [2.06, 5.53, 29.58], [-0.99, 3.2, 29.29], [2.67, 7.9, 29.32], [4.66, 4.72, 27.49], [-0.13, 2.09, 27.39], [-3.36, 6.62, 27.33], [-0.45, 12.5, 48.98], [-3.16, 10.19, 48.85], [1.75, 5.94, 48.37], [-0.37, 9.04, 47.0], [2.02, 8.99, 46.94], [5.08, 4.33, 46.88], [2.67, 4.46, 46.71], [-0.94, 10.34, 44.99], [-0.16, 12.54, 44.89], [-3.36, 10.11, 44.9], [-0.34, 8.96, 43.05], [2.9, 4.51, 43.05], [2.07, 9.2, 42.98], [-0.37, 12.51, 41.16], [-4.01, 7.84, 41.12], [-0.98, 10.13, 40.99], [-3.39, 10.22, 40.95], [-0.95, 6.91, 39.13], [-0.13, 9.1, 39.07], [2.69, 4.37, 39.07], [-0.34, 12.4, 37.21], [-3.16, 10.24, 37.21], [2.07, 5.76, 37.15], [-0.37, 9.07, 35.32], [2.04, 8.98, 35.28], [5.07, 4.4, 35.16], [2.66, 4.49, 35.12], [-0.95, 10.35, 33.3], [-0.13, 12.54, 33.23], [-3.36, 10.1, 33.23], [-0.34, 8.97, 31.39], [2.93, 4.46, 31.48], [2.09, 9.23, 31.3], [-0.41, 12.51, 29.3], [-4.05, 7.75, 29.32], [-1.04, 10.17, 29.37], [-3.43, 10.18, 29.26], [-1.21, 7.03, 27.97], [-0.06, 9.01, 27.57], [2.37, 4.54, 27.47]], "relaxed_positions_A": [[-3.03, 6.22, 7.02], [-1.51, 6.82, 8.01], [-3.03, 7.89, 8.85], [-1.51, 5.54, 9.47], [-3.03, 4.59, 10.34], [-1.51, 8.25, 11.23], [-3.03, 5.96, 11.75], [-1.51, 6.88, 12.65], [-3.03, 7.78, 13.56], [-1.51, 5.49, 14.04], [-3.03, 4.59, 14.95], [-1.51, 8.27, 15.85], [-3.03, 5.97, 16.34], [-1.51, 6.88, 17.24], [-3.03, 7.78, 18.15], [-1.51, 5.49, 18.63], [-3.03, 4.59, 19.53], [-1.52, 8.25, 20.41], [-3.04, 5.95, 20.96], [-1.52, 6.89, 21.83], [-3.05, 7.85, 22.68], [-1.51, 5.57, 23.24], [3.04, 9.16, 24.19], [-1.53, 8.14, 24.89], [-3.03, 10.81, 7.02], [-1.51, 11.41, 8.01], [3.03, 3.31, 8.85], [-1.51, 10.13, 9.47], [-3.03, 9.18, 10.34], [4.54, 3.66, 11.23], [-3.03, 10.55, 11.75], [-1.51, 11.47, 12.65], [3.03, 3.2, 13.56], [-1.51, 10.08, 14.04], [-3.03, 9.17, 14.95], [4.54, 3.68, 15.85], [-3.03, 10.56, 16.34], [-1.51, 11.47, 17.24], [3.03, 3.2, 18.15], [-1.51, 10.08, 18.63], [-3.03, 9.17, 19.53], [4.55, 3.66, 20.44], [-3.0, 10.54, 20.97], [-1.5, 11.46, 21.89], [3.09, 3.29, 22.73], [-1.51, 10.22, 23.46], [-3.02, 9.07, 24.18], [4.66, 4.08, 25.36], [-0.0, 1.64, 7.02], [1.51, 2.24, 8.01], [-0.0, 3.31, 8.85], [-4.54, 10.13, 9.47], [-0.0, 0.0, 10.34], [1.51, 3.66, 11.23], [0.0, 1.37, 11.75], [1.51, 2.29, 12.65], [0.0, 3.2, 13.56], [-4.54, 10.08, 14.04], [0.0, 0.0, 14.95], [1.51, 3.68, 15.85], [0.0, 1.39, 16.34], [1.51, 2.29, 17.24], [0.0, 3.2, 18.15], [-4.54, 10.08, 18.63], [0.0, 0.0, 19.53], [1.52, 3.67, 20.43], [0.01, 1.36, 20.97], [1.54, 2.33, 21.86], [-0.04, 3.25, 22.67], [-4.49, 10.18, 23.27], [0.05, 0.07, 24.14], [1.48, 3.56, 24.81], [-0.0, 6.22, 7.02], [1.51, 6.82, 8.01], [-0.0, 7.89, 8.85], [1.51, 5.54, 9.47], [-0.0, 4.59, 10.34], [1.51, 8.25, 11.23], [0.0, 5.96, 11.75], [1.51, 6.88, 12.65], [0.0, 7.78, 13.56], [1.51, 5.49, 14.04], [0.0, 4.59, 14.95], [1.51, 8.27, 15.85], [0.0, 5.97, 16.34], [1.51, 6.88, 17.24], [0.0, 7.78, 18.15], [1.51, 5.49, 18.63], [0.0, 4.59, 19.53], [1.52, 8.25, 20.43], [0.02, 5.95, 20.96], [1.52, 6.9, 21.87], [0.0, 7.88, 22.65], [1.52, 5.64, 23.42], [-0.01, 4.53, 24.12], [1.55, 8.3, 25.01], [-0.0, 10.81, 7.02], [1.51, 11.41, 8.01], [-0.0, 12.48, 8.85], [1.51, 10.13, 9.47], [-0.0, 9.18, 10.34], [-4.54, 8.25, 11.23], [0.0, 10.55, 11.75], [-4.54, 6.88, 12.65], [0.0, 12.37, 13.56], [1.51, 10.08, 14.04], [0.0, 9.17, 14.95], [-4.54, 8.27, 15.85], [0.0, 10.56, 16.34], [-4.54, 6.88, 17.24], [0.0, 12.37, 18.15], [1.51, 10.08, 18.63], [0.0, 9.17, 19.53], [-4.55, 8.24, 20.43], [-0.01, 10.52, 21.0], [1.5, 11.47, 21.87], [-0.01, 12.44, 22.78], [1.5, 10.22, 23.4], [0.01, 9.04, 24.2], [-4.56, 8.68, 25.2], [3.03, 6.22, 7.02], [4.54, 6.82, 8.01], [3.03, 7.89, 8.85], [4.54, 5.54, 9.47], [3.03, 4.59, 10.34], [-1.51, 3.66, 11.23], [3.03, 5.96, 11.75], [-1.51, 2.29, 12.65], [3.03, 7.78, 13.56], [4.54, 5.49, 14.04], [3.03, 4.59, 14.95], [-1.51, 3.68, 15.85], [3.03, 5.97, 16.34], [-1.51, 2.29, 17.24], [3.03, 7.78, 18.15], [4.54, 5.49, 18.63], [3.03, 4.59, 19.53], [-1.52, 3.65, 20.41], [3.02, 5.93, 20.98], [4.53, 6.87, 21.83], [3.06, 7.85, 22.72], [4.52, 5.6, 23.38], [3.01, 4.54, 24.24], [-1.49, 4.17, 25.24], [-0.48, 5.6, 48.91], [2.86, 7.88, 48.78], [-4.34, 8.21, 48.3], [-0.41, 2.14, 46.93], [1.99, 2.1, 46.87], [-1.01, 6.6, 46.81], [-3.42, 6.74, 46.64], [-0.97, 3.44, 44.92], [-0.19, 5.64, 44.82], [2.66, 7.8, 44.83], [-0.37, 2.06, 42.98], [-3.19, 6.79, 42.98], [2.04, 2.3, 42.91], [-0.4, 5.62, 41.09], [2.01, 5.53, 41.05], [-1.02, 3.23, 40.92], [2.63, 7.91, 40.89], [5.06, 4.6, 39.06], [-0.16, 2.2, 39.0], [-3.4, 6.65, 39.0], [-0.37, 5.5, 37.14], [2.86, 7.93, 37.14], [-4.02, 8.03, 37.08], [-0.4, 2.18, 35.25], [2.01, 2.09, 35.22], [-1.02, 6.67, 35.09], [-3.43, 6.76, 35.05], [-0.99, 3.45, 33.23], [-0.16, 5.64, 33.16], [2.66, 7.79, 33.16], [-0.37, 2.06, 31.29], [-3.27, 6.85, 31.32], [2.04, 2.28, 31.22], [-0.4, 5.55, 29.54], [2.03, 5.52, 29.5], [-1.03, 3.19, 29.21], [2.63, 7.89, 29.24], [4.67, 4.68, 27.48], [-0.16, 2.06, 27.3], [-3.42, 6.56, 27.29], [-0.48, 12.48, 48.91], [-3.2, 10.17, 48.78], [1.71, 5.92, 48.3], [-0.41, 9.02, 46.93], [1.99, 8.98, 46.87], [5.05, 4.31, 46.81], [2.63, 4.44, 46.64], [-0.97, 10.32, 44.92], [-0.19, 12.52, 44.82], [-3.39, 10.09, 44.83], [-0.37, 8.94, 42.98], [2.86, 4.49, 42.98], [2.04, 9.18, 42.91], [-0.4, 12.5, 41.09], [-4.05, 7.82, 41.05], [-1.02, 10.11, 40.92], [-3.43, 10.2, 40.89], [-0.99, 6.89, 39.06], [-0.16, 9.08, 39.0], [2.66, 4.36, 39.0], [-0.37, 12.38, 37.14], [-3.19, 10.23, 37.14], [2.04, 5.74, 37.08], [-0.4, 9.06, 35.25], [2.01, 8.97, 35.22], [5.03, 4.38, 35.09], [2.63, 4.47, 35.05], [-0.99, 10.33, 33.23], [-0.16, 12.52, 33.16], [-3.4, 10.09, 33.16], [-0.36, 8.95, 31.31], [2.91, 4.45, 31.38], [2.07, 9.21, 31.24], [-0.43, 12.49, 29.28], [-4.06, 7.74, 29.28], [-1.07, 10.15, 29.31], [-3.46, 10.17, 29.19], [-1.24, 7.04, 27.84], [-0.1, 9.04, 27.47], [2.37, 4.51, 27.38]], "largest_force_eV_per_A": 0.033}, "run_times": ["structure search with the learned potential PET-MAD and D3 (224 atoms): 711 s on 16 vCPUs (AMD EPYC).", "r²SCAN+rVV10 potentials and edges of a bulk crystal in our DFT code, 2 runs (6 to 10 atoms): 3 to 39 s each on 16 vCPUs (AMD EPYC).", "HSE06 band edges of a bulk crystal in our DFT code, 2 runs (6 to 10 atoms): 5 to 19 s each on 16 vCPUs (AMD EPYC, Intel Xeon).", "r²SCAN+rVV10 relaxation of a slab in our DFT code, 3 runs (80 to 224 atoms): 39 to 843 s each on 16 vCPUs (AMD EPYC).", "r²SCAN+rVV10 single point of a slab in our DFT code, 3 runs (80 to 224 atoms): 106 to 306 s each on 16 vCPUs (AMD EPYC)."]}